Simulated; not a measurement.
{"material": "F-43m AlP(100) on I4mm Pb₂ZrTiO₆(100) [perovskite (110)]", "family": "junctions of semiconductors and insulators", "design": {"substrate": "Pb2ZrTiO6", "film": "AlP", "fit": 1}, "method": "One abrupt interface between two stoichiometric slabs in vacuum, at 0 K, with the film strained to the substrate. Indices are on the axes of each space group's standard setting. Each crystal was relaxed beforehand in r²SCAN+rVV10 in VASP. The learned potential PET-MAD ranked its faces and endings, and with D3 chose the arrangement, and but for magnetic metals and some other magnets set the film's thinning and inner displacements and each slab's far face, which DFT holds as they are. r²SCAN+rVV10 in our DFT code (PAW, 480 eV, dipole correction) relaxed up to 6 Å on each side of the interface, and the same atoms of each slab alone, for up to three pairs of endings. The values are those of the pair with the highest work of separation less the cost of its two cuts, which is the potential's less what the bare slabs gain in DFT. That pair's bare substrate is then looked up in a table, made once beforehand, of the slabs that this library's calculations relaxed for the same cut of that face. The lowest in the same cell and on the same k-mesh is taken, unless one on another mesh, or in a smaller cell that tiles this one, is clearly lower. Any with more paired anions is passed over. The table's slab is run as it stands, in this cell and on this k-mesh, and here it's 0.27 J/m² lower than the search's own. So the work of separation, the substrate's bare levels and the dipole are that slab's. The bare film is the search's own, and may not be its lowest. The field that carries the joined cell's band edges to the interface is still fitted with the search's own slab. Band edges are those of the unstrained bulk crystals in HSE06, plus any spin–orbit shift, lined up by the atoms' potentials in each slab's middle, and followed to the interface along any field there. The spin–orbit shifts of Pb₂ZrTiO₆ are HSE06's own, on that build. They're how far the whole zone's edges move, against the mean potential, when the coupling is turned on.", "check_against_measurements": {"summary": "The valence offsets were compared with published measurements on 103 pairs, whatever face was measured, and the conduction offsets on 40, many of them derived from measured gaps. They were 0.91 and 0.93 eV off (root mean square). Half of the valence offsets were within 0.38 eV, but 19 missed by over 1 eV, and the worst by 3.9 eV. Sorted afterwards, those with a face that is said to be made neutral by a partly filled plane, or with a warning of a field, did no better than predicting no change, and those with a gap of over 6 eV were about 1.2 eV off. The work and the dipole are unchecked. About a fifth of the library was added after this comparison: most of its magnets, ordered alloys and semimetals, every crystal of over 24 atoms, and those with Pr, Nd or a noble gas.", "properties": {"valence offset": {"bar": "missed, with a mean error in a change of 0.92 eV, against a bar of 0.35 and 1.76 for predicting no change", "least_change_taken_as_resolved": "0.95 eV"}, "conduction offset": {"bar": "missed, with a mean error in a change of 0.70 eV, against a bar of 0.35 and 1.42 for predicting no change", "least_change_taken_as_resolved": "0.95 eV"}}}, "known_limit": "Our DFT code often warns that a k-mesh, which is shifted off Γ, lacks the crystal's symmetry. For 107 bulk crystals with that warning, the HSE06 gaps were within 0.1 eV of VASP's. Its effect on the slabs is untested.", "warnings": ["Pb₂ZrTiO₆ is a small ordered cell, which stands for a crystal whose mixed atoms are usually disordered. Its gap and band edges may differ from a random one's by a few tenths of an eV.", "Nothing tests how far the two crystals would react in time, or whether this interface could be grown. Other faces, endings or oxygen contents can give very different values."], "caution": "Some of these results are doubtful; see the notes after them.", "substrate": {"formula": "Pb2ZrTiO6", "space_group": "I4mm", "lattice_lengths_A": [5.683, 5.683, 8.287], "face": "(100)", "cells_in_the_ending": 1, "outer_planes_before_relaxing": "O₂, Pb₂ZrTiO₂ at 1.5 Å, O₄ at 2.9 Å (the cut goes through a plane of O₄, and leaves it partly filled, with O₂)", "on_the_relaxed_bare_face": "each element's outermost atom lies at a depth of 0.0 Å for Pb, 0.5 Å for O, 1.9 Å for Zr and 2.3 Å for Ti", "hse06_gap_eV": 3.11, "r2scan_rvv10_gap_without_spin_orbit_coupling_eV": 2.58, "spin_orbit_coupling_included": true, "bare_ionisation_energy_eV": 5.48, "bare_electron_affinity_eV": 2.36}, "film": {"formula": "AlP", "space_group": "F-43m", "lattice_lengths_A": [5.464, 5.464, 5.464], "face": "(100)", "cells_in_the_ending": 2, "outer_planes_before_relaxing": "Al, P₂ at 1.4 Å, Al₂ at 2.7 Å", "on_the_relaxed_bare_face": "each element's outermost atom lies at a depth of 0.0 Å for P and 0.1 Å for Al", "note": "The lattice lengths are the unstrained crystal's, and the bare levels the strained film's.", "hse06_gap_eV": 2.27, "r2scan_rvv10_gap_without_spin_orbit_coupling_eV": 1.86, "spin_orbit_coupling_included": false, "bare_ionisation_energy_eV": 6.42, "bare_electron_affinity_eV": 4.16}, "fit": "6 cells of AlP(100) on 2 of Pb₂ZrTiO₆(100), with [010] along [010], in 94.2 Å² and 224 atoms; the film is strained by +4.0% and +1.1% in the plane and −2.5% along its normal", "values": {"valence_offset_eV": 1.26, "conduction_offset_eV": 0.41, "work_of_separation_J_per_m2": 1.9, "shortest_distance_across_A": 1.7, "interface_dipole_eV": 2.21, "alignment": "staggered (type II), with the lower conduction edge in Pb₂ZrTiO₆ and the higher valence edge in AlP"}, "standard_errors": {}, "definitions": {"valence_offset_eV": "The film's valence edge less the substrate's.", "conduction_offset_eV": "The film's conduction edge less the substrate's.", "work_of_separation_J_per_m2": "The energy to part the interface into two relaxed slabs, with the film still strained.", "shortest_distance_across_A": "The shortest distance between an atom of the substrate and one of the film.", "interface_dipole_eV": "How far joining raises the film's levels against the substrate's, from where a common vacuum level puts them."}, "search": ["the learned potential PET-MAD, with D3's dispersion, relaxed 32 placings of 2 pairs of endings, and has a work of separation of 2.12 J/m² for this one, against its own bare slabs", "Pb₂ZrTiO₆ ends, before relaxing and in one cell of its face, in O₂, Pb₂ZrTiO₂ at 1.5 Å, O₄ at 2.9 Å (the cut goes through a plane of O₄, and leaves it partly filled, with O₂)", "AlP(100) is made neutral by a partly filled outer plane, and ends, before relaxing and in 2 cells of its face, in Al, P₂ at 1.4 Å, Al₂ at 2.7 Å", "Pb₂ZrTiO₆'s indices are on its ordered cell's axes, and its (100) is the (110) face of its parent perovskite"], "other_endings": null, "bonding": "shortest distance across 1.70 Å (Al–O, the film's atom first); contacts within 1.17 times their covalent radii and 0.7 Å of both atoms' shortest: Al–O 5.3 per nm² at 1.70–1.86 Å, P–Pb 5.3 per nm² at 2.70–2.85 Å", "structure": {"cell_A": [[5.683, 0.0, 0.0], [0.0, 16.574, 0.0], [0.0, 0.0, 51.2]], "symbols": "O O Pb Pb Zr Ti O O O O O O Pb Pb Zr Ti O O O O O O Pb Pb Zr Ti O O O O O O Pb Pb Zr Ti O O O O O O Pb Pb Zr Ti O O O O O O Pb Pb Zr Ti O O O O O O Pb Pb Zr Ti O O O O O O Pb Pb Zr Ti O O O O O O Pb Pb Zr Ti O O O O O O Pb Pb Zr Ti O O O O O O Pb Pb Zr Ti O O O O O O Pb Pb Zr Ti O O O O O O Pb Pb Zr Ti O O O O O O Pb Pb Zr Ti O O O O Al P P Al Al P P Al Al P P Al Al P P Al Al P P Al Al P P Al Al P P Al Al P P Al Al P P Al Al P P Al Al P P Al Al P P Al Al P P Al Al P P Al Al P P Al Al P P Al Al P P Al Al P P Al Al P P Al Al P P Al Al P P Al", "substrate_atoms": 140, "positions_from_the_learned_potential_A": [[1.81, 6.65, 6.76], [4.35, 2.4, 6.72], [2.78, 0.2, 7.72], [3.12, 4.22, 7.44], [0.25, 6.49, 7.89], [5.59, 2.33, 7.98], [5.48, 4.53, 7.85], [0.29, 0.46, 7.95], [4.58, 2.46, 9.48], [1.73, 2.71, 8.83], [1.28, 6.54, 9.53], [4.04, 6.8, 9.1], [5.59, 4.3, 10.78], [0.16, 0.11, 10.73], [2.81, 2.4, 10.58], [2.92, 6.5, 10.58], [2.65, 0.43, 10.55], [3.03, 4.66, 10.66], [1.46, 6.78, 12.03], [4.22, 6.78, 12.03], [4.3, 2.64, 12.12], [1.38, 2.64, 12.12], [2.84, 0.07, 13.5], [2.84, 4.21, 13.5], [5.68, 6.49, 13.5], [5.68, 2.36, 13.5], [0.0, 4.54, 13.5], [5.68, 0.53, 13.5], [4.3, 2.64, 14.87], [1.38, 2.64, 14.87], [1.46, 6.78, 14.96], [4.22, 6.78, 14.96], [5.68, 4.21, 16.34], [5.68, 0.07, 16.34], [2.84, 2.35, 16.34], [2.84, 6.51, 16.34], [2.84, 0.39, 16.34], [2.84, 4.67, 16.34], [1.46, 6.78, 17.72], [4.22, 6.78, 17.72], [4.3, 2.64, 17.8], [1.38, 2.64, 17.8], [2.84, 0.07, 19.18], [2.84, 4.21, 19.18], [5.68, 6.49, 19.18], [5.68, 2.36, 19.18], [0.0, 4.54, 19.18], [5.68, 0.53, 19.18], [4.3, 2.64, 20.56], [1.38, 2.64, 20.56], [1.43, 6.78, 20.68], [4.19, 6.8, 20.55], [5.4, 4.4, 21.73], [5.39, 0.16, 21.89], [2.71, 2.45, 22.13], [2.73, 6.5, 22.09], [2.97, 0.47, 22.13], [2.9, 4.65, 21.85], [1.63, 6.56, 23.51], [4.39, 6.58, 23.15], [4.33, 2.79, 23.43], [1.4, 2.42, 23.73], [2.68, 16.55, 24.9], [2.97, 3.49, 26.66], [5.63, 6.66, 24.61], [5.6, 2.94, 24.69], [0.1, 4.66, 25.18], [0.6, 16.08, 25.88], [4.95, 1.95, 26.14], [4.72, 7.05, 26.41], [1.81, 14.93, 6.76], [4.35, 10.69, 6.72], [2.78, 8.49, 7.72], [3.12, 12.51, 7.44], [0.25, 14.78, 7.89], [5.59, 10.62, 7.98], [5.48, 12.82, 7.85], [0.29, 8.75, 7.95], [4.58, 10.74, 9.48], [1.73, 11.0, 8.83], [1.28, 14.83, 9.53], [4.04, 15.09, 9.1], [5.59, 12.59, 10.78], [0.16, 8.4, 10.73], [2.81, 10.69, 10.58], [2.92, 14.78, 10.58], [2.65, 8.72, 10.55], [3.03, 12.95, 10.66], [1.46, 15.07, 12.03], [4.22, 15.07, 12.03], [4.3, 10.92, 12.12], [1.38, 10.92, 12.12], [2.84, 8.36, 13.5], [2.84, 12.5, 13.5], [5.68, 14.78, 13.5], [5.68, 10.65, 13.5], [0.0, 12.82, 13.5], [5.68, 8.82, 13.5], [4.3, 10.92, 14.87], [1.38, 10.92, 14.87], [1.46, 15.07, 14.96], [4.22, 15.07, 14.96], [5.68, 12.5, 16.34], [5.68, 8.36, 16.34], [2.84, 10.63, 16.34], [2.84, 14.79, 16.34], [2.84, 8.68, 16.34], [2.84, 12.96, 16.34], [1.46, 15.07, 17.72], [4.22, 15.07, 17.72], [4.3, 10.92, 17.8], [1.38, 10.92, 17.8], [2.84, 8.36, 19.18], [2.84, 12.5, 19.18], [5.68, 14.78, 19.18], [5.68, 10.65, 19.18], [0.0, 12.82, 19.18], [5.68, 8.82, 19.18], [4.3, 10.92, 20.56], [1.38, 10.92, 20.56], [1.41, 15.04, 20.73], [4.17, 15.14, 20.57], [0.04, 12.54, 21.78], [5.46, 8.45, 21.82], [2.9, 10.67, 22.12], [2.79, 14.73, 22.07], [2.95, 8.71, 22.02], [2.88, 12.97, 21.88], [1.63, 14.86, 23.61], [4.5, 14.97, 23.17], [4.36, 10.98, 23.54], [1.42, 11.13, 23.47], [2.86, 8.84, 26.45], [2.9, 12.69, 25.97], [5.52, 14.51, 24.85], [0.17, 10.52, 24.59], [5.49, 12.56, 25.66], [0.11, 8.74, 24.44], [1.04, 10.45, 26.32], [3.73, 14.7, 25.66], [0.1, 14.46, 44.34], [4.23, 10.47, 44.48], [1.67, 12.93, 44.48], [2.95, 14.46, 43.12], [0.11, 11.7, 43.11], [1.52, 10.3, 41.75], [4.38, 13.1, 41.76], [0.11, 8.94, 40.41], [2.95, 11.7, 40.44], [4.37, 10.32, 39.1], [1.53, 13.08, 39.1], [2.95, 8.93, 37.77], [0.11, 11.7, 37.77], [1.53, 10.32, 36.43], [4.37, 13.08, 36.43], [0.11, 14.46, 35.1], [2.95, 11.7, 35.1], [4.37, 10.32, 33.77], [1.53, 13.08, 33.77], [2.92, 8.96, 32.43], [0.08, 11.73, 32.43], [1.51, 10.35, 31.09], [4.4, 13.11, 31.05], [0.08, 9.04, 29.73], [2.91, 11.77, 29.76], [4.26, 10.38, 28.35], [1.57, 13.16, 28.4], [0.22, 11.7, 27.25], [0.1, 8.93, 44.34], [4.23, 4.95, 44.48], [1.67, 7.41, 44.48], [2.95, 8.94, 43.12], [0.11, 6.17, 43.11], [1.52, 4.78, 41.75], [4.38, 7.57, 41.76], [0.11, 3.41, 40.41], [2.95, 6.18, 40.44], [4.37, 4.79, 39.1], [1.53, 7.55, 39.1], [2.95, 3.41, 37.77], [0.11, 6.17, 37.77], [1.53, 4.79, 36.43], [4.37, 7.55, 36.43], [0.11, 8.93, 35.1], [2.95, 6.17, 35.1], [4.37, 4.79, 33.77], [1.53, 7.55, 33.77], [2.97, 3.38, 32.46], [0.09, 6.18, 32.46], [1.49, 4.75, 31.17], [4.38, 7.59, 31.09], [0.18, 3.26, 29.83], [2.9, 6.14, 29.93], [4.3, 4.65, 28.69], [1.57, 7.54, 28.52], [5.43, 6.38, 27.81], [0.1, 3.41, 44.34], [4.23, 16.0, 44.48], [1.67, 1.88, 44.48], [2.95, 3.41, 43.12], [0.11, 0.65, 43.11], [1.52, 15.83, 41.75], [4.38, 2.05, 41.76], [0.11, 14.46, 40.41], [2.95, 0.65, 40.44], [4.37, 15.84, 39.1], [1.53, 2.03, 39.1], [2.95, 14.46, 37.77], [0.11, 0.65, 37.77], [1.53, 15.84, 36.43], [4.37, 2.03, 36.43], [0.11, 3.41, 35.1], [2.95, 0.65, 35.1], [4.37, 15.84, 33.77], [1.53, 2.03, 33.77], [2.96, 14.45, 32.42], [0.13, 0.61, 32.45], [1.54, 15.83, 31.11], [4.38, 1.99, 31.15], [0.08, 14.59, 29.68], [3.0, 0.6, 29.78], [4.29, 15.86, 28.42], [1.56, 1.93, 28.39], [5.65, 0.62, 27.14]], "relaxed_positions_A": [[1.81, 6.65, 6.76], [4.35, 2.4, 6.72], [2.78, 0.2, 7.72], [3.12, 4.22, 7.44], [0.25, 6.49, 7.89], [5.59, 2.33, 7.98], [5.48, 4.53, 7.85], [0.29, 0.46, 7.95], [4.58, 2.46, 9.48], [1.73, 2.71, 8.83], [1.28, 6.54, 9.53], [4.04, 6.8, 9.1], [5.59, 4.3, 10.78], [0.16, 0.11, 10.73], [2.81, 2.4, 10.58], [2.92, 6.5, 10.58], [2.65, 0.43, 10.55], [3.03, 4.66, 10.66], [1.46, 6.78, 12.03], [4.22, 6.78, 12.03], [4.3, 2.64, 12.12], [1.38, 2.64, 12.12], [2.84, 0.07, 13.5], [2.84, 4.21, 13.5], [5.68, 6.49, 13.5], [5.68, 2.36, 13.5], [0.0, 4.54, 13.5], [5.68, 0.53, 13.5], [4.3, 2.64, 14.87], [1.38, 2.64, 14.87], [1.46, 6.78, 14.96], [4.22, 6.78, 14.96], [5.68, 4.21, 16.34], [5.68, 0.07, 16.34], [2.84, 2.35, 16.34], [2.84, 6.51, 16.34], [2.84, 0.39, 16.34], [2.84, 4.67, 16.34], [1.46, 6.78, 17.72], [4.22, 6.78, 17.72], [4.3, 2.64, 17.8], [1.38, 2.64, 17.8], [2.84, 0.07, 19.18], [2.84, 4.21, 19.18], [5.68, 6.49, 19.18], [5.68, 2.36, 19.18], [0.0, 4.54, 19.18], [5.68, 0.53, 19.18], [4.3, 2.64, 20.56], [1.38, 2.64, 20.56], [1.43, 6.8, 20.66], [4.19, 6.79, 20.54], [5.39, 4.41, 21.74], [5.44, 0.13, 21.9], [2.71, 2.44, 22.13], [2.75, 6.51, 22.07], [2.97, 0.46, 22.14], [2.91, 4.66, 21.81], [1.63, 6.58, 23.49], [4.4, 6.57, 23.14], [4.32, 2.85, 23.43], [1.36, 2.41, 23.72], [2.67, 16.56, 24.91], [2.96, 3.51, 26.64], [5.64, 6.67, 24.61], [5.6, 2.96, 24.69], [0.15, 4.68, 25.21], [0.57, 16.12, 25.85], [4.94, 1.98, 26.13], [4.73, 7.07, 26.39], [1.81, 14.93, 6.76], [4.35, 10.69, 6.72], [2.78, 8.49, 7.72], [3.12, 12.51, 7.44], [0.25, 14.78, 7.89], [5.59, 10.62, 7.98], [5.48, 12.82, 7.85], [0.29, 8.75, 7.95], [4.58, 10.74, 9.48], [1.73, 11.0, 8.83], [1.28, 14.83, 9.53], [4.04, 15.09, 9.1], [5.59, 12.59, 10.78], [0.16, 8.4, 10.73], [2.81, 10.69, 10.58], [2.92, 14.78, 10.58], [2.65, 8.72, 10.55], [3.03, 12.95, 10.66], [1.46, 15.07, 12.03], [4.22, 15.07, 12.03], [4.3, 10.92, 12.12], [1.38, 10.92, 12.12], [2.84, 8.36, 13.5], [2.84, 12.5, 13.5], [5.68, 14.78, 13.5], [5.68, 10.65, 13.5], [0.0, 12.82, 13.5], [5.68, 8.82, 13.5], [4.3, 10.92, 14.87], [1.38, 10.92, 14.87], [1.46, 15.07, 14.96], [4.22, 15.07, 14.96], [5.68, 12.5, 16.34], [5.68, 8.36, 16.34], [2.84, 10.63, 16.34], [2.84, 14.79, 16.34], [2.84, 8.68, 16.34], [2.84, 12.96, 16.34], [1.46, 15.07, 17.72], [4.22, 15.07, 17.72], [4.3, 10.92, 17.8], [1.38, 10.92, 17.8], [2.84, 8.36, 19.18], [2.84, 12.5, 19.18], [5.68, 14.78, 19.18], [5.68, 10.65, 19.18], [0.0, 12.82, 19.18], [5.68, 8.82, 19.18], [4.3, 10.92, 20.56], [1.38, 10.92, 20.56], [1.41, 15.07, 20.72], [4.17, 15.15, 20.56], [-0.01, 12.56, 21.81], [5.48, 8.46, 21.82], [2.89, 10.66, 22.11], [2.8, 14.75, 22.08], [2.95, 8.71, 22.01], [2.9, 12.98, 21.84], [1.62, 14.86, 23.59], [4.51, 14.94, 23.16], [4.38, 11.01, 23.5], [1.43, 11.15, 23.48], [2.89, 8.83, 26.41], [2.91, 12.64, 25.91], [5.51, 14.52, 24.87], [0.17, 10.53, 24.59], [5.5, 12.57, 25.66], [0.11, 8.76, 24.4], [1.03, 10.46, 26.3], [3.7, 14.68, 25.63], [0.1, 14.46, 44.35], [4.23, 10.48, 44.49], [1.67, 12.94, 44.49], [2.95, 14.47, 43.13], [0.11, 11.7, 43.11], [1.52, 10.31, 41.76], [4.39, 13.1, 41.76], [0.11, 8.94, 40.42], [2.95, 11.7, 40.44], [4.37, 10.32, 39.1], [1.53, 13.08, 39.1], [2.95, 8.94, 37.77], [0.11, 11.7, 37.77], [1.53, 10.32, 36.44], [4.37, 13.08, 36.44], [0.11, 14.46, 35.11], [2.95, 11.7, 35.11], [4.37, 10.32, 33.77], [1.53, 13.08, 33.77], [2.93, 8.96, 32.43], [0.09, 11.73, 32.42], [1.52, 10.35, 31.08], [4.4, 13.11, 31.05], [0.09, 9.03, 29.71], [2.91, 11.77, 29.75], [4.26, 10.38, 28.34], [1.58, 13.17, 28.38], [0.22, 11.7, 27.25], [0.1, 8.94, 44.35], [4.23, 4.95, 44.49], [1.67, 7.41, 44.49], [2.95, 8.94, 43.13], [0.11, 6.18, 43.11], [1.52, 4.78, 41.76], [4.39, 7.58, 41.76], [0.11, 3.42, 40.42], [2.95, 6.18, 40.44], [4.37, 4.8, 39.1], [1.53, 7.56, 39.1], [2.95, 3.41, 37.77], [0.11, 6.18, 37.77], [1.53, 4.8, 36.44], [4.37, 7.56, 36.44], [0.11, 8.94, 35.11], [2.95, 6.18, 35.11], [4.37, 4.8, 33.77], [1.53, 7.56, 33.77], [2.98, 3.39, 32.47], [0.1, 6.18, 32.45], [1.5, 4.75, 31.17], [4.39, 7.6, 31.08], [0.2, 3.26, 29.83], [2.91, 6.13, 29.91], [4.31, 4.64, 28.68], [1.59, 7.52, 28.48], [5.45, 6.35, 27.76], [0.1, 3.41, 44.35], [4.23, 16.0, 44.49], [1.67, 1.89, 44.49], [2.95, 3.42, 43.13], [0.11, 0.65, 43.11], [1.52, 15.83, 41.76], [4.39, 2.05, 41.76], [0.11, 14.47, 40.42], [2.95, 0.65, 40.44], [4.37, 15.84, 39.1], [1.53, 2.03, 39.1], [2.95, 14.46, 37.77], [0.11, 0.65, 37.77], [1.53, 15.84, 36.44], [4.37, 2.03, 36.44], [0.11, 3.41, 35.11], [2.95, 0.65, 35.11], [4.37, 15.84, 33.77], [1.53, 2.03, 33.77], [2.96, 14.46, 32.42], [0.13, 0.62, 32.45], [1.54, 15.84, 31.1], [4.38, 1.99, 31.15], [0.08, 14.59, 29.67], [3.02, 0.59, 29.77], [4.27, 15.84, 28.38], [1.58, 1.93, 28.38], [5.64, 0.65, 27.15]], "largest_force_eV_per_A": 0.051}, "notes_on_the_results": {"warnings": ["Pb₂ZrTiO₆'s bare levels, and so the dipole, are those of its partly filled plane, and may be far from a real surface's. So may the line-up, where the crystals hardly bond.", "AlP's bare levels, and so the dipole, are those of its partly filled plane, and may be far from a real surface's. So may the line-up, where the crystals hardly bond.", "The joined cell has rearranged, moving an atom of O in Pb₂ZrTiO₆ by 2.2 Å, and another search could end elsewhere.", "The crystals have begun to react or mix, and the values include that. These atoms have lost at least half of their shortest bonds to their own crystal, and are bonded to the other: 2 Pb of Pb₂ZrTiO₆ (from O to P) and 1 O of Pb₂ZrTiO₆ (from Ti to Al).", "Alone, the slab of Pb₂ZrTiO₆ has rearranged, moving an atom of O by 2.9 Å. Its bare levels are that slab's, and the work is measured against it.", "Alone, the slab of AlP has rearranged, moving an atom of Al by 1.3 Å. Its bare levels are that slab's, and the work is measured against it.", "The method joins the film to the table's slab again only where under 0.5 J/m² of work is left, so this joined cell is the search's own, and may not be the lowest. A lower one would have a higher work, and could have another line-up and dipole.", "The comparison with measurements had each search's own bare slabs and joined cell, so it doesn't test a work that is found this way.", "The comparison with measurements had no search of the whole zone, and took every spin–orbit shift from r²SCAN, so it doesn't test how the edges of Pb₂ZrTiO₆ are found here."], "why_null": "Values of other_endings that aren't known to be sound are left out."}, "run_times": ["structure search with the learned potential PET-MAD and D3 (224 atoms): 549 s on 16 vCPUs (Intel Xeon).", "r²SCAN+rVV10 potentials and edges of a bulk crystal in our DFT code, 2 runs (2 to 10 atoms): 7 to 12 s each on 16 vCPUs (AMD EPYC).", "HSE06 band edges of a bulk crystal in our DFT code, 2 runs (2 to 10 atoms): 4 to 39 s each on 16 vCPUs (AMD EPYC, Intel Xeon).", "r²SCAN+rVV10 relaxation of a slab in our DFT code, 5 runs (84 to 224 atoms): 51 to 1,594 s each on 16 vCPUs (AMD EPYC).", "r²SCAN+rVV10 single point of a slab in our DFT code, 5 runs (84 to 224 atoms): 24 to 739 s each on 16 vCPUs (AMD EPYC, Intel Xeon).", "r²SCAN+rVV10 single point of the table's slab in our DFT code (140 atoms): 123 s on 16 vCPUs (Intel Xeon).", "HSE06 band edges of Pb₂ZrTiO₆, at listed points and over the zone, in our DFT code (10 atoms): 21 s on 16 vCPUs (AMD EPYC).", "HSE06 band edges of Pb₂ZrTiO₆ over the zone, without and with spin–orbit coupling, each started from r²SCAN, in our DFT code (10 atoms): 351 s on 16 vCPUs (Intel Xeon).", "HSE06 band edges of AlP, at listed points and over the zone, in our DFT code (2 atoms): 7 s on 16 vCPUs (Intel Xeon)."]}